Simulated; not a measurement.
{"material": "Pnma InSbS₃(001) on P-4m2 CdZnTe₂(100) [zincblende (110)]", "family": "junctions of semiconductors and insulators", "design": {"substrate": "CdZnTe2", "film": "InSbS3", "fit": 1}, "method": "One abrupt interface between two stoichiometric slabs in vacuum, at 0 K, with the film strained to the substrate. Indices are on the axes of each space group's standard setting. Each crystal was relaxed beforehand in r²SCAN+rVV10 in VASP. The learned potential PET-MAD ranked its faces and endings, and with D3 chose the arrangement, and but for magnetic metals and some other magnets set the film's thinning and inner displacements and each slab's far face, which DFT holds as they are. r²SCAN+rVV10 in our DFT code (PAW, 480 eV, dipole correction) relaxed up to 6 Å on each side of the interface, and the same atoms of each slab alone, for up to three pairs of endings. The values are those of the pair with the highest work of separation less the cost of its two cuts, which is the potential's less what the bare slabs gain in DFT. Band edges are those of the unstrained bulk crystals in HSE06, plus any spin–orbit shift from r²SCAN in VASP, lined up by the atoms' potentials in each slab's middle, and followed to the interface along any field there.", "check_against_measurements": {"summary": "The valence offsets were compared with published measurements on 103 pairs, whatever face was measured, and the conduction offsets on 40, many of them derived from measured gaps. They were 0.91 and 0.93 eV off (root mean square). Half of the valence offsets were within 0.38 eV, but 19 missed by over 1 eV, and the worst by 3.9 eV. Sorted afterwards, those with a face that is said to be made neutral by a partly filled plane, or with a warning of a field, did no better than predicting no change, and those with a gap of over 6 eV were about 1.2 eV off. The work and the dipole are unchecked. About a fifth of the library was added after this comparison: most of its magnets, ordered alloys and semimetals, every crystal of over 24 atoms, and those with Pr, Nd or a noble gas.", "properties": {"valence offset": {"bar": "missed, with a mean error in a change of 0.92 eV, against a bar of 0.35 and 1.76 for predicting no change", "least_change_taken_as_resolved": "0.95 eV"}, "conduction offset": {"bar": "missed, with a mean error in a change of 0.70 eV, against a bar of 0.35 and 1.42 for predicting no change", "least_change_taken_as_resolved": "0.95 eV"}}}, "warnings": ["Under this face, CdZnTe₂'s ordered cell has planes with unlike shares of Cd and Zn, where a random alloy's are alike. So its bare levels and the values belong to this ordering and ending, and needn't be the alloy's.", "CdZnTe₂ is a small ordered cell, which stands for a crystal whose mixed atoms are usually disordered. Its gap and band edges may differ from a random one's by a few tenths of an eV.", "Nothing tests how far the two crystals would react in time, or whether this interface could be grown. Other faces, endings or oxygen contents can give very different values."], "substrate": {"formula": "CdZnTe2", "space_group": "P-4m2", "lattice_lengths_A": [4.431, 4.431, 6.381], "face": "(100)", "cells_in_the_ending": 1, "outer_planes_before_relaxing": "CdTe, ZnTe at 2.2 Å", "on_the_relaxed_bare_face": "each element's outermost atom lies at a depth of 0.0 Å for Te, 0.7 Å for Cd and 2.3 Å for Zn", "hse06_gap_eV": 1.53, "r2scan_rvv10_gap_without_spin_orbit_coupling_eV": 1.36, "spin_orbit_coupling_included": true, "bare_ionisation_energy_eV": 5.32, "bare_electron_affinity_eV": 3.79}, "film": {"formula": "InSbS3", "space_group": "Pnma", "lattice_lengths_A": [9.315, 3.827, 13.332], "face": "(001)", "cells_in_the_ending": 1, "outer_planes_before_relaxing": "S, Sb at 0.8 Å, S at 1.2 Å, In at 2.2 Å", "on_the_relaxed_bare_face": "each element's outermost atom lies at a depth of 0.0 Å for S, 0.9 Å for Sb and 2.0 Å for In", "note": "The lattice lengths are the unstrained crystal's, and the bare levels the strained film's.", "hse06_gap_eV": 2.15, "r2scan_rvv10_gap_without_spin_orbit_coupling_eV": 1.7, "spin_orbit_coupling_included": true, "bare_ionisation_energy_eV": 6.54, "bare_electron_affinity_eV": 4.39}, "fit": "4 cells of InSbS₃(001) on 5 of CdZnTe₂(100), with [010] along [011], in 141.3 Å² and 220 atoms; the film is strained by +2.9% and −3.6% in the plane and +0.9% along its normal", "values": {"valence_offset_eV": -1.27, "conduction_offset_eV": -0.64, "work_of_separation_J_per_m2": 0.18, "shortest_distance_across_A": 3.0, "interface_dipole_eV": -0.05, "alignment": "staggered (type II), with the lower conduction edge in InSbS₃ and the higher valence edge in CdZnTe₂"}, "standard_errors": {}, "definitions": {"valence_offset_eV": "The film's valence edge less the substrate's.", "conduction_offset_eV": "The film's conduction edge less the substrate's.", "work_of_separation_J_per_m2": "The energy to part the interface into two relaxed slabs, with the film still strained.", "shortest_distance_across_A": "The shortest distance between an atom of the substrate and one of the film.", "interface_dipole_eV": "How far joining raises the film's levels against the substrate's, from where a common vacuum level puts them."}, "search": ["the learned potential PET-MAD, with D3's dispersion, relaxed 32 placings of 2 pairs of endings, and has a work of separation of 0.22 J/m² for this one", "CdZnTe₂ ends, before relaxing and in one cell of its face, in CdTe, ZnTe at 2.2 Å", "InSbS₃ ends, before relaxing and in one cell of its face, in S, Sb at 0.8 Å, S at 1.2 Å, In at 2.2 Å", "CdZnTe₂'s indices are on its ordered cell's axes, and its (100) is the (110) face of its parent zincblende"], "other_endings": ["in the same DFT with CdZnTe₂ ending in ZnTe, CdTe at 2.2 Å, which ranks 0.02 J/m² behind: valence offset −0.93 eV, conduction offset −0.31 eV, dipole +0.19 eV and work of separation 0.16 J/m², with a bare ionisation energy of 5.42 eV for CdZnTe₂ and S–Zn nearest across (its joined cell's furthest atom, of Zn, moved 0.80 Å)"], "bonding": "shortest distance across 3.00 Å (S–Cd, the film's atom first); contacts within 1.17 times their covalent radii and 0.7 Å of both atoms' shortest: none", "structure": {"cell_A": [[4.431, 6.381, 0.0], [-13.292, 12.761, 0.0], [0.0, 0.0, 56.0]], "symbols": "Zn Te Cd Te Zn Te Cd Te Zn Te Cd Te Zn Te Cd Te Zn Te Cd Te Zn Te Cd Te Zn Te Cd Te Zn Te Cd Te Zn Te Cd Te Zn Te Cd Te Zn Te Cd Te Zn Te Cd Te Zn Te Cd Te Zn Te Cd Te Zn Te Cd Te Zn Te Cd Te Zn Te Cd Te Zn Te Cd Te Zn Te Cd Te Zn Te Cd Te Zn Te Cd Te Zn Te Cd Te Zn Te Cd Te Zn Te Cd Te Zn Te Cd Te S Sb S In S S In S Sb S S Sb S In S S In S Sb S S Sb S In S S In S Sb S S Sb S In S S In S Sb S S Sb S In S S In S Sb S S Sb S In S S In S Sb S S Sb S In S S In S Sb S S Sb S In S S In S Sb S S Sb S In S S In S Sb S S Sb S In S S In S Sb S S Sb S In S S In S Sb S S Sb S In S S In S Sb S", "substrate_atoms": 100, "positions_from_the_learned_potential_A": [[-6.65, 15.54, 8.02], [-8.86, 14.41, 7.23], [-8.86, 12.85, 9.58], [-11.08, 11.1, 9.75], [-6.65, 15.95, 11.9], [-8.86, 14.49, 11.9], [-8.86, 12.76, 14.12], [-11.08, 11.03, 14.12], [-6.65, 15.95, 16.33], [-8.86, 14.49, 16.33], [-8.86, 12.76, 18.55], [-11.08, 11.03, 18.55], [-6.65, 15.95, 20.76], [-8.86, 14.49, 20.76], [-8.88, 12.79, 23.01], [-11.06, 11.01, 22.95], [-6.72, 15.91, 25.15], [-8.93, 14.47, 25.27], [-8.79, 12.31, 27.05], [-11.22, 11.03, 27.25], [-2.22, 9.16, 8.02], [-4.43, 8.03, 7.23], [-4.43, 6.47, 9.58], [-2.22, 11.1, 9.75], [-2.22, 9.57, 11.9], [-4.43, 8.11, 11.9], [-4.43, 6.38, 14.12], [-2.22, 11.03, 14.12], [-2.22, 9.57, 16.33], [-4.43, 8.11, 16.33], [-4.43, 6.38, 18.55], [-2.22, 11.03, 18.55], [-2.22, 9.57, 20.76], [-4.43, 8.11, 20.76], [-4.45, 6.39, 22.97], [-2.22, 11.01, 23.01], [-2.17, 9.58, 25.28], [-4.42, 8.12, 25.18], [-4.34, 5.91, 26.82], [-2.18, 10.92, 27.56], [-6.65, 9.16, 8.02], [-4.43, 14.41, 7.23], [-4.43, 12.85, 9.58], [-6.65, 11.1, 9.75], [-6.65, 9.57, 11.9], [-4.43, 14.49, 11.9], [-4.43, 12.76, 14.12], [-6.65, 11.03, 14.12], [-6.65, 9.57, 16.33], [-4.43, 14.49, 16.33], [-4.43, 12.76, 18.55], [-6.65, 11.03, 18.55], [-6.65, 9.57, 20.76], [-4.43, 14.49, 20.76], [-4.43, 12.75, 22.98], [-6.67, 11.04, 22.97], [-6.65, 9.59, 25.21], [-4.46, 14.5, 25.2], [-4.46, 12.36, 26.94], [-6.59, 10.75, 27.52], [-11.08, 15.54, 8.02], [-0.0, 1.64, 7.23], [0.0, 0.09, 9.58], [2.21, 4.72, 9.75], [2.22, 3.19, 11.9], [0.0, 1.73, 11.9], [0.0, 0.0, 14.12], [2.22, 4.65, 14.12], [2.22, 3.19, 16.33], [0.0, 1.73, 16.33], [0.0, 0.0, 18.55], [2.22, 4.65, 18.55], [2.22, 3.19, 20.76], [0.0, 1.73, 20.76], [-8.84, 19.11, 22.94], [2.23, 4.64, 23.02], [2.18, 3.31, 25.37], [0.01, 1.8, 25.07], [4.21, 6.08, 26.79], [2.16, 4.54, 27.68], [-2.22, 2.78, 8.02], [-0.0, 8.03, 7.23], [0.0, 6.47, 9.58], [-2.22, 4.72, 9.75], [-2.22, 3.19, 11.9], [0.0, 8.11, 11.9], [0.0, 6.38, 14.12], [-2.22, 4.65, 14.12], [-2.22, 3.19, 16.33], [0.0, 8.11, 16.33], [0.0, 6.38, 18.55], [-2.22, 4.65, 18.55], [-2.22, 3.19, 20.76], [0.0, 8.11, 20.76], [0.03, 6.4, 23.02], [-2.21, 4.7, 22.88], [-2.22, 3.22, 25.04], [0.02, 8.1, 25.25], [-0.02, 6.3, 27.42], [-2.08, 4.46, 27.27], [-5.18, 7.1, 48.77], [-2.86, 7.88, 47.83], [-6.78, 10.32, 47.65], [-6.7, 7.92, 46.84], [-10.44, 10.23, 46.2], [-3.98, 8.65, 45.79], [-7.71, 10.92, 45.36], [-7.65, 8.54, 44.5], [-7.05, 17.33, 44.06], [-9.1, 11.69, 43.29], [-5.22, 9.29, 42.07], [-7.58, 8.55, 41.29], [-7.17, 17.35, 40.88], [-3.9, 8.55, 39.94], [-7.84, 10.97, 39.53], [-6.54, 7.84, 39.1], [-10.48, 10.26, 38.68], [-2.78, 7.84, 37.75], [-6.82, 10.26, 37.34], [-9.17, 9.51, 36.55], [-5.29, 7.13, 35.36], [-2.78, 7.82, 34.49], [-6.79, 10.25, 34.19], [-6.66, 7.87, 33.3], [-10.37, 10.18, 32.81], [-4.02, 8.56, 32.46], [-7.71, 10.89, 31.86], [-7.58, 8.49, 31.0], [-7.09, 17.27, 30.72], [-9.17, 11.79, 29.97], [-2.97, 10.29, 48.77], [-0.64, 11.07, 47.83], [-4.57, 13.51, 47.65], [-4.49, 11.11, 46.84], [-8.22, 13.42, 46.2], [-1.77, 11.84, 45.79], [-5.5, 14.11, 45.36], [-5.43, 11.73, 44.5], [-9.27, 14.14, 44.06], [-6.88, 14.88, 43.29], [-3.0, 12.48, 42.07], [-5.36, 11.74, 41.29], [-9.38, 14.16, 40.88], [-1.69, 11.74, 39.94], [-5.63, 14.16, 39.53], [-4.33, 11.04, 39.1], [-8.26, 13.45, 38.68], [-0.57, 11.03, 37.75], [-4.6, 13.45, 37.34], [-6.95, 12.7, 36.55], [-3.08, 10.32, 35.36], [-0.7, 11.09, 34.78], [-4.51, 13.46, 34.15], [-4.55, 11.06, 33.37], [-8.21, 13.37, 32.95], [-1.63, 11.78, 32.44], [-5.44, 14.09, 31.83], [-5.38, 11.66, 31.06], [-9.37, 14.19, 30.94], [-7.0, 14.83, 29.93], [-8.51, 18.26, 48.77], [-10.61, 12.67, 47.83], [-1.25, 2.34, 47.65], [3.26, 6.32, 46.84], [-0.47, 8.64, 46.2], [-11.73, 13.43, 45.79], [-2.17, 2.95, 45.36], [2.32, 6.95, 44.5], [-1.51, 9.36, 44.06], [-3.56, 3.71, 43.29], [0.32, 1.32, 42.07], [2.39, 6.95, 41.29], [-1.63, 9.37, 40.88], [-11.65, 13.33, 39.94], [-2.3, 2.99, 39.53], [3.43, 6.25, 39.1], [-0.51, 8.66, 38.68], [-10.54, 12.63, 37.75], [-1.28, 2.29, 37.34], [0.8, 7.92, 36.55], [-8.61, 18.29, 35.36], [-10.64, 12.64, 34.6], [-1.19, 2.31, 34.1], [3.31, 6.29, 33.3], [-0.57, 8.49, 32.93], [-11.69, 13.37, 32.44], [-2.03, 2.91, 31.77], [2.41, 6.88, 30.98], [-1.64, 9.27, 30.82], [-3.77, 3.66, 30.07], [-10.72, 15.07, 48.77], [-8.39, 15.86, 47.83], [0.97, 5.53, 47.65], [1.05, 3.13, 46.84], [-2.69, 5.44, 46.2], [-9.52, 16.62, 45.79], [0.04, 6.14, 45.36], [0.1, 3.76, 44.5], [-3.73, 6.17, 44.06], [-1.34, 6.9, 43.29], [2.53, 4.51, 42.07], [0.18, 3.76, 41.29], [-3.84, 6.18, 40.88], [-9.44, 16.52, 39.94], [-0.09, 6.18, 39.53], [1.21, 3.06, 39.1], [-2.73, 5.47, 38.68], [-8.32, 15.82, 37.75], [0.94, 5.48, 37.34], [-1.41, 4.73, 36.55], [-10.83, 15.1, 35.36], [-8.44, 15.83, 34.65], [1.02, 5.49, 34.11], [1.12, 3.11, 33.27], [-2.56, 5.41, 32.85], [-9.45, 16.56, 32.46], [0.07, 6.15, 31.78], [0.21, 3.73, 30.95], [-3.99, 6.04, 30.98], [-1.32, 7.0, 29.77]], "relaxed_positions_A": [[-6.65, 15.54, 8.02], [-8.86, 14.41, 7.23], [-8.86, 12.85, 9.58], [-11.08, 11.1, 9.75], [-6.65, 15.95, 11.9], [-8.86, 14.49, 11.9], [-8.86, 12.76, 14.12], [-11.08, 11.03, 14.12], [-6.65, 15.95, 16.33], [-8.86, 14.49, 16.33], [-8.86, 12.76, 18.55], [-11.08, 11.03, 18.55], [-6.65, 15.95, 20.76], [-8.86, 14.49, 20.76], [-8.88, 12.79, 23.0], [-11.06, 11.02, 22.95], [-6.7, 15.91, 25.14], [-8.91, 14.49, 25.25], [-8.77, 12.31, 26.97], [-11.21, 11.05, 27.26], [-2.22, 9.16, 8.02], [-4.43, 8.03, 7.23], [-4.43, 6.47, 9.58], [-2.22, 11.1, 9.75], [-2.22, 9.57, 11.9], [-4.43, 8.11, 11.9], [-4.43, 6.38, 14.12], [-2.22, 11.03, 14.12], [-2.22, 9.57, 16.33], [-4.43, 8.11, 16.33], [-4.43, 6.38, 18.55], [-2.22, 11.03, 18.55], [-2.22, 9.57, 20.76], [-4.43, 8.11, 20.76], [-4.46, 6.4, 22.97], [-2.22, 11.02, 23.01], [-2.17, 9.6, 25.29], [-4.4, 8.13, 25.19], [-4.35, 5.91, 26.82], [-2.19, 10.92, 27.58], [-6.65, 9.16, 8.02], [-4.43, 14.41, 7.23], [-4.43, 12.85, 9.58], [-6.65, 11.1, 9.75], [-6.65, 9.57, 11.9], [-4.43, 14.49, 11.9], [-4.43, 12.76, 14.12], [-6.65, 11.03, 14.12], [-6.65, 9.57, 16.33], [-4.43, 14.49, 16.33], [-4.43, 12.76, 18.55], [-6.65, 11.03, 18.55], [-6.65, 9.57, 20.76], [-4.43, 14.49, 20.76], [-4.43, 12.76, 22.98], [-6.66, 11.04, 22.98], [-6.63, 9.6, 25.21], [-4.44, 14.5, 25.21], [-4.45, 12.36, 26.94], [-6.59, 10.77, 27.53], [-11.08, 15.54, 8.02], [-0.0, 1.64, 7.23], [0.0, 0.09, 9.58], [2.21, 4.72, 9.75], [2.22, 3.19, 11.9], [0.0, 1.73, 11.9], [0.0, 0.0, 14.12], [2.22, 4.65, 14.12], [2.22, 3.19, 16.33], [0.0, 1.73, 16.33], [0.0, 0.0, 18.55], [2.22, 4.65, 18.55], [2.22, 3.19, 20.76], [0.0, 1.73, 20.76], [-8.84, 19.11, 22.94], [2.22, 4.65, 23.02], [2.2, 3.32, 25.36], [0.01, 1.81, 25.07], [4.21, 6.1, 26.79], [2.19, 4.53, 27.7], [-2.22, 2.78, 8.02], [-0.0, 8.03, 7.23], [0.0, 6.47, 9.58], [-2.22, 4.72, 9.75], [-2.22, 3.19, 11.9], [0.0, 8.11, 11.9], [0.0, 6.38, 14.12], [-2.22, 4.65, 14.12], [-2.22, 3.19, 16.33], [0.0, 8.11, 16.33], [0.0, 6.38, 18.55], [-2.22, 4.65, 18.55], [-2.22, 3.19, 20.76], [0.0, 8.11, 20.76], [0.02, 6.41, 23.01], [-2.22, 4.72, 22.88], [-2.21, 3.24, 25.03], [0.03, 8.12, 25.24], [0.01, 6.21, 27.27], [-2.1, 4.46, 27.28], [-5.19, 7.09, 48.83], [-2.86, 7.88, 47.89], [-6.79, 10.32, 47.71], [-6.71, 7.91, 46.9], [-10.44, 10.23, 46.26], [-3.98, 8.64, 45.86], [-7.71, 10.92, 45.42], [-7.65, 8.54, 44.56], [-7.05, 17.33, 44.12], [-9.1, 11.69, 43.36], [-5.22, 9.29, 42.13], [-7.58, 8.54, 41.35], [-7.17, 17.35, 40.94], [-3.9, 8.55, 40.0], [-7.84, 10.96, 39.59], [-6.55, 7.84, 39.16], [-10.48, 10.26, 38.75], [-2.79, 7.84, 37.82], [-6.82, 10.26, 37.4], [-9.17, 9.51, 36.61], [-5.29, 7.12, 35.42], [-2.82, 7.84, 34.56], [-6.77, 10.26, 34.23], [-6.66, 7.87, 33.36], [-10.38, 10.17, 32.82], [-4.02, 8.55, 32.51], [-7.7, 10.87, 31.9], [-7.58, 8.47, 31.05], [-7.05, 17.27, 30.69], [-9.14, 11.77, 29.97], [-2.97, 10.28, 48.83], [-0.64, 11.07, 47.89], [-4.57, 13.51, 47.71], [-4.49, 11.11, 46.9], [-8.23, 13.42, 46.26], [-1.77, 11.84, 45.86], [-5.5, 14.11, 45.42], [-5.44, 11.73, 44.56], [-9.27, 14.14, 44.12], [-6.88, 14.88, 43.36], [-3.01, 12.48, 42.13], [-5.36, 11.73, 41.35], [-9.39, 14.16, 40.94], [-1.69, 11.74, 40.0], [-5.63, 14.16, 39.59], [-4.33, 11.03, 39.16], [-8.27, 13.45, 38.75], [-0.57, 11.03, 37.82], [-4.6, 13.45, 37.4], [-6.96, 12.7, 36.61], [-3.08, 10.31, 35.42], [-0.71, 11.09, 34.76], [-4.51, 13.45, 34.21], [-4.51, 11.06, 33.4], [-8.19, 13.37, 32.95], [-1.67, 11.78, 32.49], [-5.46, 14.09, 31.88], [-5.38, 11.67, 31.09], [-9.32, 14.18, 30.94], [-6.97, 14.83, 29.92], [-8.51, 18.26, 48.83], [-10.61, 12.66, 47.89], [-1.25, 2.34, 47.71], [3.26, 6.32, 46.9], [-0.47, 8.63, 46.26], [-11.74, 13.43, 45.86], [-2.18, 2.95, 45.42], [2.32, 6.94, 44.56], [-1.52, 9.36, 44.12], [-3.56, 3.71, 43.36], [0.32, 1.31, 42.13], [2.39, 6.95, 41.35], [-1.63, 9.37, 40.94], [-11.66, 13.33, 40.0], [-2.31, 2.99, 39.59], [3.42, 6.25, 39.16], [-0.51, 8.66, 38.75], [-10.54, 12.62, 37.82], [-1.28, 2.28, 37.4], [0.8, 7.92, 36.61], [-8.62, 18.29, 35.42], [-10.67, 12.64, 34.63], [-1.18, 2.3, 34.17], [3.3, 6.29, 33.34], [-0.55, 8.5, 32.95], [-11.7, 13.36, 32.48], [-2.08, 2.91, 31.84], [2.39, 6.89, 31.03], [-1.64, 9.27, 30.85], [-3.78, 3.65, 30.06], [-10.72, 15.07, 48.83], [-8.4, 15.86, 47.89], [0.97, 5.53, 47.71], [1.05, 3.13, 46.9], [-2.69, 5.44, 46.26], [-9.52, 16.62, 45.86], [0.04, 6.14, 45.42], [0.1, 3.75, 44.56], [-3.73, 6.17, 44.12], [-1.35, 6.9, 43.36], [2.53, 4.5, 42.13], [0.18, 3.76, 41.35], [-3.85, 6.18, 40.94], [-9.44, 16.52, 40.0], [-0.09, 6.18, 39.59], [1.21, 3.06, 39.16], [-2.73, 5.47, 38.75], [-8.33, 15.81, 37.82], [0.93, 5.47, 37.4], [-1.42, 4.73, 36.61], [-10.83, 15.1, 35.42], [-8.46, 15.82, 34.67], [1.01, 5.48, 34.16], [1.12, 3.1, 33.3], [-2.6, 5.39, 32.87], [-9.48, 16.55, 32.5], [0.06, 6.13, 31.82], [0.17, 3.71, 31.0], [-3.95, 6.05, 30.95], [-1.37, 6.97, 29.83]], "largest_force_eV_per_A": 0.024}, "run_times": ["structure search with the learned potential PET-MAD and D3 (220 atoms): 500 s on 16 vCPUs (AMD EPYC).", "r²SCAN+rVV10 potentials and edges of a bulk crystal in our DFT code, 2 runs (4 to 20 atoms): 5 to 7 s each on 16 vCPUs (AMD EPYC, Intel Xeon).", "HSE06 band edges of a bulk crystal in our DFT code, 2 runs (4 to 20 atoms): 8 to 15 s each on 16 vCPUs (AMD EPYC).", "r²SCAN+rVV10 relaxation of a slab in our DFT code, 5 runs (100 to 220 atoms): 100 to 912 s each on 16 vCPUs (AMD EPYC, Intel Xeon).", "r²SCAN+rVV10 single point of a slab in our DFT code, 2 runs (220 atoms): 408 to 415 s each on 60 vCPUs (Intel Xeon).", "r²SCAN+rVV10 single point of a slab in our DFT code, 3 runs (100 to 120 atoms): 90 to 292 s each on 16 vCPUs (AMD EPYC, Intel Xeon)."]}